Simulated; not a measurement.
{"formula": "La4IrZn3", "space_group": "P4/mmm", "property": "magnetic ground state among collinear orders", "method": {"name": "r²SCAN", "program": "dft", "known_error": "On metals with no moment on V to Ni or in an f shell in our tests, it told rightly whether a magnet has a net moment or is an antiferromagnet in 4 of 7, gave moments to 7 of 18 that have no magnetic order, and made weak magnets' moments several times too large. Its competing phases and elements may have used any of our builds. Put on one zero, their energies agreed within 0.13 meV per atom in nine of ten, but about one magnetic run in fifty ended in another state."}, "notes": ["The moments are spins alone, and a site's is that within a sphere whose radius is about 0.4 of its atom's shortest bond.", "A label such as La1 counts that element's sites, in the structure's order."], "caution": "Some of these results are doubtful; see the notes after them.", "values": {"magnetic_order": "antiferromagnetic", "kind_of_order_is_decided_in_this_method": true, "net_moment_μB_per_formula_unit": 0.0, "site_moments_μB": {"La1": [0.01, -0.01], "La2": [0.09, -0.09], "Zn2": [0.02, -0.02]}, "list_of_orders": [{"order": "the ground state's order (spins opposed in all of the La2–La2 pairs at 3.80 Å)", "energy_meV_per_magnetic_atom": -0.8}, {"order": "parallel spins", "energy_meV_per_magnetic_atom": 0}]}, "structure": {"cell": {"a": 3.709, "c": 14.947}, "sites": [["La", "2g", 0, 0, 0.1114], ["La", "2g", 0, 0, 0.3729], ["Ir", "1c", 0.5, 0.5, 0], ["Zn", "1d", 0.5, 0.5, 0.5], ["Zn", "2h", 0.5, 0.5, 0.249]], "relaxed_in": "r²SCAN", "starting_structure": "a guess, made by putting other elements into a known structure and scaling its cell"}, "ground_state": {"method": "r²SCAN", "program": "dft", "energy_above_hull_meV_per_atom": 75}, "notes_on_the_results": {"notes": ["By their coarse meshes of k-points, the list's energies can be several meV off.", "Spins are parallel out to 3.71 Å, and opposed in all of the La2–La2 pairs at 3.80 Å and in none at 5.25 Å. Each spin is spread over several atoms or lies between them. The spin density's absolute value adds up to 0.51 μB per formula unit, and the moments within atomic spheres, without their signs, to 0.23. The state that counts as parallel spins has a net moment of 0.43 μB per formula unit. DFT often gives a metal weak moments that the real one lacks, so this one's may not be real.", "This is the lowest state found from ten collinear starts. The list's distances and energies, per magnetic atom, are from rougher runs with fewer k-points, on the structure relaxed from parallel spins. With the full k-points, and relaxed only where that promised a gain, this state lies 2.4 meV per magnetic atom below parallel spins. Relaxing this order promised next to no gain, so its structure is the one to which the parallel start relaxed. The list leaves out the starts that lost their opposed spins, or that were compared only on other k-points. On the structure relaxed from parallel spins, this order lies 2.4 meV per magnetic atom below them with the full k-points, and 2.3 below them with a finer mesh. The atoms that count as magnetic here are half of the La.", "Its bands and formation energy have no values with spin–orbit coupling, since the run with it ended with other moments than the run without, which may or may not be the coupling's doing."]}}